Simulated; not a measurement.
{"material": "F-43m InSb(110) on R3m BaTiO₃(11-20)", "family": "junctions of semiconductors and insulators", "design": {"substrate": "BaTiO3 R3m", "film": "InSb", "fit": 1}, "method": "One abrupt interface between two stoichiometric slabs in vacuum, at 0 K, with the film strained to the substrate. Indices are on the axes of each space group's standard setting. Each crystal was relaxed beforehand in r²SCAN+rVV10 in VASP. The learned potential PET-MAD ranked its faces and endings, and with D3 chose the arrangement, and but for magnetic metals and some other magnets set the film's thinning and inner displacements and each slab's far face, which DFT holds as they are. r²SCAN+rVV10 in our DFT code (PAW, 480 eV, dipole correction) relaxed up to 6 Å on each side of the interface, and the same atoms of each slab alone, for up to three pairs of endings. The values are those of the pair with the highest work of separation less the cost of its two cuts, which is the potential's less what the bare slabs gain in DFT. Band edges are those of the unstrained bulk crystals in HSE06, plus any spin–orbit shift from r²SCAN in VASP, lined up by the atoms' potentials in each slab's middle, and followed to the interface along any field there.", "check_against_measurements": {"summary": "The valence offsets were compared with published measurements on 103 pairs, whatever face was measured, and the conduction offsets on 40, many of them derived from measured gaps. They were 0.91 and 0.93 eV off (root mean square). Half of the valence offsets were within 0.38 eV, but 19 missed by over 1 eV, and the worst by 3.9 eV. Sorted afterwards, those with a face that is said to be made neutral by a partly filled plane, or with a warning of a field, did no better than predicting no change, and those with a gap of over 6 eV were about 1.2 eV off. The work and the dipole are unchecked. About a fifth of the library was added after this comparison: most of its magnets, ordered alloys and semimetals, every crystal of over 24 atoms, and those with Pr, Nd or a noble gas.", "properties": {"valence offset": {"bar": "missed, with a mean error in a change of 0.92 eV, against a bar of 0.35 and 1.76 for predicting no change", "least_change_taken_as_resolved": "0.95 eV"}, "conduction offset": {"bar": "missed, with a mean error in a change of 0.70 eV, against a bar of 0.35 and 1.42 for predicting no change", "least_change_taken_as_resolved": "0.95 eV"}}}, "known_limit": "Our DFT code often warns that a k-mesh, which is shifted off Γ, lacks the crystal's symmetry. For 107 bulk crystals with that warning, the HSE06 gaps were within 0.1 eV of VASP's. Its effect on the slabs is untested.", "warnings": ["Nothing tests how far the two crystals would react in time, or whether this interface could be grown. Other faces, endings or oxygen contents can give very different values."], "caution": "Some of these results are doubtful; see the notes after them.", "substrate": {"formula": "BaTiO3", "space_group": "R3m", "lattice_lengths_A": [5.654, 5.654, 6.944], "face": "(11-20)", "cells_in_the_ending": 1, "outer_planes_before_relaxing": "O, BaTiO at 1.4 Å, O₂ at 2.8 Å (the cut goes through a plane of O₂, and leaves it partly filled, with O)", "on_the_relaxed_bare_face": "each element's outermost atom lies at a depth of 0.0 Å for O, 1.0 Å for Ba and 1.2 Å for Ti", "hse06_gap_eV": 3.67, "r2scan_rvv10_gap_without_spin_orbit_coupling_eV": 2.6, "spin_orbit_coupling_included": true, "bare_ionisation_energy_eV": 7.01, "bare_electron_affinity_eV": 3.35}, "film": {"formula": "InSb", "space_group": "F-43m", "lattice_lengths_A": [6.528, 6.528, 6.528], "face": "(110)", "cells_in_the_ending": 1, "outer_planes_before_relaxing": "InSb, InSb at 2.3 Å", "on_the_relaxed_bare_face": "each element's outermost atom lies at a depth of 0.0 Å for Sb and 0.8 Å for In", "note": "The lattice lengths are the unstrained crystal's, and the bare levels the strained film's.", "hse06_gap_eV": 0.09, "r2scan_rvv10_gap_without_spin_orbit_coupling_eV": 0.09, "spin_orbit_coupling_included": true, "bare_ionisation_energy_eV": 4.6, "bare_electron_affinity_eV": 4.52}, "fit": "3 cells of InSb(110) on 4 of BaTiO₃(11-20), with [1-1-2] along [1-10-1], in 90.7 Å² and 200 atoms; the film is strained by +0.3% and +0.0% in the plane and +0.0% along its normal", "values": {"valence_offset_eV": 3.13, "conduction_offset_eV": -0.45, "work_of_separation_J_per_m2": 0.6, "shortest_distance_across_A": 2.13, "interface_dipole_eV": 0.72, "alignment": "straddling (type I), with the lower conduction edge in InSb and the higher valence edge in InSb"}, "standard_errors": {}, "definitions": {"valence_offset_eV": "The film's valence edge less the substrate's.", "conduction_offset_eV": "The film's conduction edge less the substrate's.", "work_of_separation_J_per_m2": "The energy to part the interface into two relaxed slabs, with the film still strained.", "shortest_distance_across_A": "The shortest distance between an atom of the substrate and one of the film.", "interface_dipole_eV": "How far joining raises the film's levels against the substrate's, from where a common vacuum level puts them."}, "search": ["the learned potential PET-MAD, with D3's dispersion, relaxed 32 placings, and has a work of separation of 0.64 J/m² for this one", "BaTiO₃ ends, before relaxing and in one cell of its face, in O, BaTiO at 1.4 Å, O₂ at 2.8 Å (the cut goes through a plane of O₂, and leaves it partly filled, with O)", "InSb ends, before relaxing and in one cell of its face, in InSb, InSb at 2.3 Å"], "other_endings": [], "bonding": "shortest distance across 2.13 Å (In–O, the film's atom first); contacts within 1.17 times their covalent radii and 0.7 Å of both atoms' shortest: In–O 2.2 per nm² at 2.13–2.17 Å, Sb–Ba 4.4 per nm² at 3.54–4.02 Å, In–Ba 1.1 per nm² at 4.01 Å", "structure": {"cell_A": [[8.003, 0.0, 0.0], [0.031, 11.329, 0.0], [0.0, 0.0, 56.0]], "symbols": "O Ba Ti O O O Ba Ti O O O Ba Ti O O O Ba Ti O O O Ba Ti O O O Ba Ti O O O Ba Ti O O O Ba Ti O O O Ba Ti O O O Ba Ti O O O Ba Ti O O O Ba Ti O O O Ba Ti O O O Ba Ti O O O Ba Ti O O O Ba Ti O O O Ba Ti O O O Ba Ti O O O Ba Ti O O O Ba Ti O O O Ba Ti O O O Ba Ti O O O Ba Ti O O O Ba Ti O O O Ba Ti O O O Ba Ti O O O Ba Ti O O O Ba Ti O O In Sb In Sb In Sb In Sb In Sb In Sb In Sb In Sb In Sb In Sb In Sb In Sb In Sb In Sb In Sb In Sb In Sb In Sb In Sb In Sb In Sb In Sb In Sb In Sb In Sb In Sb In Sb In Sb In Sb In Sb", "substrate_atoms": 140, "positions_from_the_learned_potential_A": [[1.98, 4.23, 6.88], [4.0, 5.64, 7.92], [2.0, 3.03, 8.14], [3.96, 2.67, 8.06], [1.97, 4.16, 9.55], [1.96, 1.24, 9.4], [4.01, 2.82, 10.91], [2.06, 0.08, 10.86], [3.94, 5.61, 10.86], [1.96, 1.34, 12.28], [1.97, 4.17, 12.31], [4.01, 5.66, 13.71], [2.05, 2.89, 13.71], [3.94, 2.77, 13.71], [1.97, 4.17, 15.11], [1.96, 1.34, 15.14], [4.01, 2.83, 16.54], [2.04, 0.05, 16.54], [3.95, 5.6, 16.54], [1.96, 1.34, 17.93], [1.97, 4.17, 17.97], [4.01, 5.66, 19.36], [2.05, 2.89, 19.36], [3.94, 2.77, 19.36], [1.97, 4.19, 20.76], [1.97, 1.35, 20.86], [3.99, 2.81, 22.2], [2.05, 0.08, 22.25], [3.96, 5.6, 22.2], [1.93, 1.21, 23.71], [1.95, 4.14, 23.51], [3.95, 5.62, 24.93], [2.02, 3.04, 25.07], [3.91, 2.8, 24.97], [1.94, 4.39, 26.16], [1.99, 9.9, 6.88], [4.01, 11.31, 7.92], [2.02, 8.7, 8.14], [3.98, 8.33, 8.06], [1.99, 9.82, 9.55], [1.97, 6.91, 9.4], [4.02, 8.49, 10.91], [2.07, 5.74, 10.86], [3.96, 11.28, 10.86], [1.98, 7.0, 12.28], [1.98, 9.83, 12.31], [4.03, 11.33, 13.71], [2.06, 8.55, 13.71], [3.96, 8.44, 13.71], [1.98, 9.83, 15.11], [1.98, 7.0, 15.14], [4.02, 8.49, 16.54], [2.05, 5.72, 16.54], [3.96, 11.27, 16.54], [1.98, 7.0, 17.93], [1.98, 9.83, 17.97], [4.03, 11.33, 19.36], [2.06, 8.55, 19.36], [3.96, 8.44, 19.36], [1.99, 9.82, 20.76], [1.97, 7.0, 20.84], [4.0, 8.46, 22.14], [2.05, 5.66, 22.18], [3.98, 11.26, 22.26], [2.01, 6.92, 23.69], [1.99, 9.8, 23.55], [4.02, 11.29, 25.2], [1.94, 8.57, 24.84], [4.1, 8.34, 24.96], [2.17, 9.66, 26.27], [5.98, 4.23, 6.88], [8.0, 5.64, 7.92], [6.01, 3.03, 8.14], [7.96, 2.67, 8.06], [5.97, 4.16, 9.55], [5.96, 1.24, 9.4], [8.01, 2.82, 10.91], [6.06, 0.08, 10.86], [7.94, 5.61, 10.86], [5.96, 1.34, 12.28], [5.97, 4.17, 12.31], [8.02, 5.66, 13.71], [6.05, 2.89, 13.71], [7.94, 2.77, 13.71], [5.97, 4.17, 15.11], [5.96, 1.34, 15.14], [8.01, 2.83, 16.54], [6.04, 0.05, 16.54], [7.95, 5.6, 16.54], [5.96, 1.34, 17.93], [5.97, 4.17, 17.97], [8.02, 5.66, 19.36], [6.05, 2.89, 19.36], [7.94, 2.77, 19.36], [5.98, 4.17, 20.82], [5.97, 1.33, 20.83], [0.02, 2.8, 22.19], [6.09, 11.33, 22.12], [7.94, 5.6, 22.23], [5.97, 1.34, 23.62], [5.96, 4.24, 23.75], [7.97, 5.58, 25.03], [6.03, 2.63, 24.89], [7.92, 2.78, 25.0], [5.87, 1.56, 26.4], [5.99, 9.9, 6.88], [8.01, 11.31, 7.92], [6.02, 8.7, 8.14], [7.98, 8.33, 8.06], [5.99, 9.82, 9.55], [5.97, 6.91, 9.4], [8.02, 8.49, 10.91], [6.07, 5.74, 10.86], [7.96, 11.28, 10.86], [5.98, 7.0, 12.28], [5.99, 9.83, 12.31], [8.03, 11.33, 13.71], [6.06, 8.55, 13.71], [7.96, 8.44, 13.71], [5.99, 9.83, 15.11], [5.98, 7.0, 15.14], [8.02, 8.49, 16.54], [6.06, 5.72, 16.54], [7.97, 11.27, 16.54], [5.98, 7.0, 17.93], [5.99, 9.83, 17.97], [8.03, 11.33, 19.36], [6.06, 8.55, 19.36], [7.96, 8.44, 19.36], [5.99, 9.85, 20.81], [5.99, 7.01, 20.85], [8.02, 8.46, 22.15], [6.06, 5.65, 22.19], [7.94, 11.26, 22.23], [6.04, 7.0, 23.69], [6.03, 9.89, 23.72], [8.0, 11.31, 25.28], [5.94, 8.53, 24.88], [0.1, 8.3, 24.99], [6.22, 9.37, 26.57], [0.54, 2.56, 48.3], [0.77, 5.23, 49.12], [4.97, 2.24, 46.62], [2.29, 1.3, 46.53], [0.92, 2.27, 44.25], [0.93, 5.1, 44.25], [4.92, 2.27, 41.95], [2.25, 1.32, 41.94], [0.92, 2.27, 39.64], [0.93, 5.1, 39.64], [4.92, 2.27, 37.33], [2.25, 1.32, 37.33], [0.92, 2.27, 35.02], [0.93, 5.1, 35.02], [4.92, 2.27, 32.72], [2.25, 1.32, 32.72], [0.96, 2.2, 30.36], [1.17, 5.02, 30.59], [4.91, 2.24, 28.18], [2.14, 1.54, 27.87], [5.89, 10.11, 48.3], [6.09, 1.45, 49.12], [2.32, 9.79, 46.62], [7.65, 8.85, 46.53], [6.28, 9.82, 44.25], [6.26, 1.32, 44.25], [2.27, 9.82, 41.95], [7.61, 8.87, 41.94], [6.28, 9.82, 39.64], [6.26, 1.32, 39.64], [2.27, 9.82, 37.33], [7.61, 8.87, 37.33], [6.28, 9.82, 35.02], [6.26, 1.32, 35.02], [2.27, 9.82, 32.72], [7.61, 8.87, 32.72], [6.08, 9.86, 30.53], [6.28, 1.32, 30.43], [1.98, 10.1, 28.32], [7.34, 8.91, 28.18], [3.22, 6.33, 48.3], [3.44, 9.01, 49.12], [7.64, 6.02, 46.62], [4.97, 5.08, 46.53], [3.6, 6.04, 44.25], [3.61, 8.87, 44.25], [7.6, 6.04, 41.95], [4.93, 5.1, 41.94], [3.6, 6.04, 39.64], [3.61, 8.87, 39.64], [7.6, 6.04, 37.33], [4.93, 5.1, 37.33], [3.6, 6.04, 35.02], [3.61, 8.87, 35.02], [7.6, 6.04, 32.72], [4.93, 5.1, 32.72], [3.79, 6.03, 30.32], [3.47, 8.84, 30.35], [7.47, 6.16, 28.81], [5.11, 5.06, 28.0]], "relaxed_positions_A": [[1.98, 4.23, 6.88], [4.0, 5.64, 7.92], [2.0, 3.03, 8.14], [3.96, 2.67, 8.06], [1.97, 4.16, 9.55], [1.96, 1.24, 9.4], [4.01, 2.82, 10.91], [2.06, 0.08, 10.86], [3.94, 5.61, 10.86], [1.96, 1.34, 12.28], [1.97, 4.17, 12.31], [4.01, 5.66, 13.71], [2.05, 2.89, 13.71], [3.94, 2.77, 13.71], [1.97, 4.17, 15.11], [1.96, 1.34, 15.14], [4.01, 2.83, 16.54], [2.04, 0.05, 16.54], [3.95, 5.6, 16.54], [1.96, 1.34, 17.93], [1.97, 4.17, 17.97], [4.01, 5.66, 19.36], [2.05, 2.89, 19.36], [3.94, 2.77, 19.36], [1.99, 4.19, 20.74], [1.95, 1.37, 20.82], [3.99, 2.83, 22.2], [2.05, 0.11, 22.25], [4.03, 5.62, 22.21], [1.91, 1.26, 23.67], [1.98, 4.17, 23.52], [3.98, 5.65, 25.02], [2.02, 3.08, 25.05], [3.92, 2.81, 24.98], [1.95, 4.4, 26.18], [1.99, 9.9, 6.88], [4.01, 11.31, 7.92], [2.02, 8.7, 8.14], [3.98, 8.33, 8.06], [1.99, 9.82, 9.55], [1.97, 6.91, 9.4], [4.02, 8.49, 10.91], [2.07, 5.74, 10.86], [3.96, 11.28, 10.86], [1.98, 7.0, 12.28], [1.98, 9.83, 12.31], [4.03, 11.33, 13.71], [2.06, 8.55, 13.71], [3.96, 8.44, 13.71], [1.98, 9.83, 15.11], [1.98, 7.0, 15.14], [4.02, 8.49, 16.54], [2.05, 5.72, 16.54], [3.96, 11.27, 16.54], [1.98, 7.0, 17.93], [1.98, 9.83, 17.97], [4.03, 11.33, 19.36], [2.06, 8.55, 19.36], [3.96, 8.44, 19.36], [1.98, 9.82, 20.73], [1.99, 7.0, 20.83], [4.0, 8.48, 22.14], [1.92, 5.69, 22.19], [3.95, 11.31, 22.21], [1.99, 6.92, 23.7], [2.0, 9.85, 23.54], [4.01, 11.34, 25.17], [1.96, 8.61, 24.82], [4.06, 8.31, 24.88], [2.19, 9.63, 26.29], [5.98, 4.23, 6.88], [8.0, 5.64, 7.92], [6.01, 3.03, 8.14], [7.96, 2.67, 8.06], [5.97, 4.16, 9.55], [5.96, 1.24, 9.4], [8.01, 2.82, 10.91], [6.06, 0.08, 10.86], [7.94, 5.61, 10.86], [5.96, 1.34, 12.28], [5.97, 4.17, 12.31], [8.02, 5.66, 13.71], [6.05, 2.89, 13.71], [7.94, 2.77, 13.71], [5.97, 4.17, 15.11], [5.96, 1.34, 15.14], [8.01, 2.83, 16.54], [6.04, 0.05, 16.54], [7.95, 5.6, 16.54], [5.96, 1.34, 17.93], [5.97, 4.17, 17.97], [8.02, 5.66, 19.36], [6.05, 2.89, 19.36], [7.94, 2.77, 19.36], [5.99, 4.15, 20.78], [5.96, 1.34, 20.8], [0.0, 2.82, 22.2], [6.1, 11.33, 22.13], [8.03, 5.6, 22.2], [5.99, 1.34, 23.62], [5.98, 4.24, 23.76], [7.94, 5.65, 25.08], [6.04, 2.64, 24.9], [7.96, 2.8, 25.01], [5.93, 1.61, 26.42], [5.99, 9.9, 6.88], [8.01, 11.31, 7.92], [6.02, 8.7, 8.14], [7.98, 8.33, 8.06], [5.99, 9.82, 9.55], [5.97, 6.91, 9.4], [8.02, 8.49, 10.91], [6.07, 5.74, 10.86], [7.96, 11.28, 10.86], [5.98, 7.0, 12.28], [5.99, 9.83, 12.31], [8.03, 11.33, 13.71], [6.06, 8.55, 13.71], [7.96, 8.44, 13.71], [5.99, 9.83, 15.11], [5.98, 7.0, 15.14], [8.02, 8.49, 16.54], [6.06, 5.72, 16.54], [7.97, 11.27, 16.54], [5.98, 7.0, 17.93], [5.99, 9.83, 17.97], [8.03, 11.33, 19.36], [6.06, 8.55, 19.36], [7.96, 8.44, 19.36], [5.98, 9.87, 20.74], [6.0, 7.02, 20.82], [8.0, 8.48, 22.15], [5.94, 5.72, 22.24], [7.94, 11.28, 22.17], [6.05, 6.95, 23.61], [5.97, 9.86, 23.47], [8.02, 11.33, 25.47], [5.95, 8.71, 24.89], [0.05, 8.42, 24.91], [5.94, 9.92, 26.13], [0.92, 2.2, 48.45], [1.15, 4.87, 49.26], [5.35, 1.88, 46.76], [2.68, 0.94, 46.68], [1.31, 1.91, 44.4], [1.32, 4.74, 44.4], [5.31, 1.91, 42.09], [2.64, 0.96, 42.09], [1.31, 1.91, 39.79], [1.32, 4.74, 39.79], [5.31, 1.91, 37.48], [2.64, 0.96, 37.48], [1.31, 1.91, 35.17], [1.32, 4.74, 35.17], [5.31, 1.91, 32.86], [2.64, 0.96, 32.86], [1.25, 1.83, 30.56], [1.59, 4.61, 30.81], [5.12, 2.06, 28.34], [2.38, 1.27, 28.07], [6.28, 9.75, 48.45], [6.48, 1.1, 49.26], [2.71, 9.44, 46.76], [8.04, 8.5, 46.68], [6.66, 9.46, 44.4], [6.64, 0.96, 44.4], [2.66, 9.46, 42.09], [8.0, 8.52, 42.09], [6.66, 9.46, 39.79], [6.64, 0.96, 39.79], [2.66, 9.46, 37.48], [8.0, 8.52, 37.48], [6.66, 9.46, 35.17], [6.64, 0.96, 35.17], [2.66, 9.46, 32.86], [8.0, 8.52, 32.86], [6.6, 9.41, 30.58], [6.58, 0.93, 30.52], [2.17, 9.77, 28.45], [7.7, 8.42, 28.21], [3.6, 5.98, 48.45], [3.83, 8.65, 49.26], [8.03, 5.66, 46.76], [5.36, 4.72, 46.68], [3.98, 5.69, 44.4], [4.0, 8.52, 44.4], [7.99, 5.69, 42.09], [5.32, 4.74, 42.09], [3.98, 5.69, 39.79], [4.0, 8.52, 39.79], [7.99, 5.69, 37.48], [5.32, 4.74, 37.48], [3.98, 5.69, 35.17], [4.0, 8.52, 35.17], [7.99, 5.69, 32.86], [5.32, 4.74, 32.86], [4.15, 5.79, 30.48], [3.89, 8.61, 30.46], [7.89, 5.82, 29.09], [5.46, 4.85, 28.13]], "largest_force_eV_per_A": 0.056}, "notes_on_the_results": {"warnings": ["BaTiO₃'s bare levels, and so the dipole, are those of its partly filled plane, and may be far from a real surface's. So may the line-up, where the crystals hardly bond.", "r²SCAN inverts InSb's bands, at least with spin–orbit coupling, so its shifts are those of its p and s levels at Γ, which were told apart once beforehand. Its edges are less sure for that.", "The joined cell has rearranged, moving an atom of O in BaTiO₃ by 2.6 Å, and another search could end elsewhere."]}, "run_times": ["structure search with the learned potential PET-MAD and D3 (200 atoms): 405 s on 16 vCPUs (Intel Xeon).", "r²SCAN+rVV10 potentials and edges of a bulk crystal in our DFT code, 2 runs (2 to 5 atoms): 5 to 8 s each on 16 vCPUs (AMD EPYC, Intel Xeon).", "HSE06 band edges of a bulk crystal in our DFT code, 2 runs (2 to 5 atoms): 6 s each on 16 vCPUs (AMD EPYC).", "r²SCAN+rVV10 relaxation of a slab in our DFT code, 3 runs (60 to 200 atoms): 43 to 1,634 s each on 16 vCPUs (AMD EPYC, Intel Xeon).", "r²SCAN+rVV10 single point of a slab in our DFT code, 3 runs (60 to 200 atoms): 60 to 538 s each on 16 vCPUs (AMD EPYC, Intel Xeon)."]}